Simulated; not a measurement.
{"material": "F-43m ErAuSn(100) on P4₁2₁2 TeO₂(101)", "family": "junctions of semiconductors and insulators", "design": {"substrate": "TeO2", "film": "ErAuSn", "fit": 1}, "method": "One abrupt interface between two stoichiometric slabs in vacuum, at 0 K, with the film strained to the substrate. Indices are on the axes of each space group's standard setting. Each crystal was relaxed beforehand in r²SCAN+rVV10 in VASP. The learned potential PET-MAD ranked its faces and endings, and with D3 chose the arrangement, and but for magnetic metals and some other magnets set the film's thinning and inner displacements and each slab's far face, which DFT holds as they are. r²SCAN+rVV10 in our DFT code (PAW, 480 eV, dipole correction) relaxed up to 6 Å on each side of the interface, and the same atoms of each slab alone, for up to three pairs of endings. The values are those of the pair with the highest work of separation less the cost of its two cuts, which is the potential's less what the bare slabs gain in DFT. Band edges are those of the unstrained bulk crystals in HSE06, plus any spin–orbit shift from r²SCAN in VASP, lined up by the atoms' potentials in each slab's middle, and followed to the interface along any field there.", "check_against_measurements": {"summary": "The valence offsets were compared with published measurements on 103 pairs, whatever face was measured, and the conduction offsets on 40, many of them derived from measured gaps. They were 0.91 and 0.93 eV off (root mean square). Half of the valence offsets were within 0.38 eV, but 19 missed by over 1 eV, and the worst by 3.9 eV. Sorted afterwards, those with a face that is said to be made neutral by a partly filled plane, or with a warning of a field, did no better than predicting no change, and those with a gap of over 6 eV were about 1.2 eV off. The work and the dipole are unchecked. About a fifth of the library was added after this comparison: most of its magnets, ordered alloys and semimetals, every crystal of over 24 atoms, and those with Pr, Nd or a noble gas.", "properties": {"valence offset": {"bar": "missed, with a mean error in a change of 0.92 eV, against a bar of 0.35 and 1.76 for predicting no change", "least_change_taken_as_resolved": "0.95 eV"}, "conduction offset": {"bar": "missed, with a mean error in a change of 0.70 eV, against a bar of 0.35 and 1.42 for predicting no change", "least_change_taken_as_resolved": "0.95 eV"}}}, "known_limit": "Where our DFT code holds a lanthanide's 4f shell in the core, it uses pslibrary's PAW files with an added f projector. That projector was set by agreement with VASP, so a repeat in VASP isn't wholly independent.", "warnings": ["The 4f electrons of Er are held in the core, as for a trivalent atom, by pslibrary's PAW files with an added f projector that was set by agreement with VASP.", "Nothing tests how far the two crystals would react in time, or whether this interface could be grown. Other faces, endings or oxygen contents can give very different values."], "caution": "Some of these results are doubtful; see the notes after them.", "substrate": {"formula": "TeO2", "space_group": "P4_12_12", "lattice_lengths_A": [4.776, 4.776, 7.6], "face": "(101)", "cells_in_the_ending": 1, "outer_planes_before_relaxing": "TeO₂, TeO at 0.9 Å, O at 1.2 Å, TeO at 1.7 Å", "on_the_relaxed_bare_face": "each element's outermost atom lies at a depth of 0.0 Å for O and 0.1 Å for Te", "hse06_gap_eV": 4.13, "r2scan_rvv10_gap_without_spin_orbit_coupling_eV": 3.46, "spin_orbit_coupling_included": true, "bare_ionisation_energy_eV": 7.07, "bare_electron_affinity_eV": 2.94}, "film": {"formula": "ErAuSn", "space_group": "F-43m", "lattice_lengths_A": [6.618, 6.618, 6.618], "face": "(100)", "cells_in_the_ending": 2, "outer_planes_before_relaxing": "Au, Er₂Sn₂ at 1.7 Å", "on_the_relaxed_bare_face": "each element's outermost atom lies at a depth of 0.0 Å for Au, 1.1 Å for Sn and 1.2 Å for Er", "note": "The lattice lengths are the unstrained crystal's, and the bare levels the strained film's.", "hse06_gap_eV": 0.03, "r2scan_rvv10_gap_without_spin_orbit_coupling_eV": 0.1, "spin_orbit_coupling_included": true, "bare_ionisation_energy_eV": 3.62, "bare_electron_affinity_eV": 3.59}, "fit": "4 cells of ErAuSn(100) on 2 of TeO₂(101), with [01-1] along [10-1], in 85.7 Å² and 204 atoms; the film is strained by +2.1% and −4.1% in the plane and +1.4% along its normal", "values": {"valence_offset_eV": 2.41, "conduction_offset_eV": -1.69, "work_of_separation_J_per_m2": 1.77, "shortest_distance_across_A": 2.03, "interface_dipole_eV": -1.04, "alignment": "straddling (type I), with the lower conduction edge in ErAuSn and the higher valence edge in ErAuSn"}, "standard_errors": {}, "definitions": {"valence_offset_eV": "The film's valence edge less the substrate's.", "conduction_offset_eV": "The film's conduction edge less the substrate's.", "work_of_separation_J_per_m2": "The energy to part the interface into two relaxed slabs, with the film still strained.", "shortest_distance_across_A": "The shortest distance between an atom of the substrate and one of the film.", "interface_dipole_eV": "How far joining raises the film's levels against the substrate's, from where a common vacuum level puts them."}, "search": ["the learned potential PET-MAD, with D3's dispersion, relaxed 32 placings, and has a work of separation of 1.52 J/m² for this one", "TeO₂ ends, before relaxing and in one cell of its face, in TeO₂, TeO at 0.9 Å, O at 1.2 Å, TeO at 1.7 Å", "ErAuSn(100) is made neutral by a partly filled outer plane, and ends, before relaxing and in 2 cells of its face, in Au, Er₂Sn₂ at 1.7 Å", "the potential has no spin, and was given Y in place of Er"], "other_endings": [], "bonding": "shortest distance across 2.03 Å (Er–O, the film's atom first); contacts within 1.17 times their covalent radii and 0.7 Å of both atoms' shortest: Er–O 5.8 per nm² at 2.03–2.11 Å, Au–Te 1.2 per nm² at 2.74 Å, Sn–Te 1.2 per nm² at 3.16 Å", "structure": {"cell_A": [[0.0, 8.976, 0.0], [-9.552, 0.0, 0.0], [0.0, 0.0, 57.6]], "symbols": "Te O O O Te O O Te O O O Te Te O O O Te O O Te O O O Te Te O O O Te O O Te O O O Te Te O O O Te O O Te O O O Te Te O O O Te O O Te O O O Te Te O O O Te O O Te O O O Te Te O O O Te O O Te O O O Te Te O O O Te O O Te O O O Te Te O O O Te O O Te O O O Te Te O O O Te O O Te O O O Te Au Er Sn Er Sn Au Au Er Sn Er Sn Au Au Er Sn Er Sn Au Au Er Sn Er Sn Au Au Er Sn Er Sn Au Au Er Sn Er Sn Au Au Er Sn Er Sn Au Au Er Sn Er Sn Au Au Er Sn Er Sn Au Au Er Sn Er Sn Au Au Er Sn Er Sn Au Au Er Sn Er Sn Au Au Er Sn Er Sn Au Au Er Sn Er Sn Au", "substrate_atoms": 120, "positions_from_the_learned_potential_A": [[-0.04, 7.47, 7.15], [-4.05, 5.41, 7.29], [-0.91, 0.23, 7.04], [-0.75, 2.97, 7.55], [-2.1, 1.7, 7.87], [-1.4, 6.71, 8.22], [-3.74, 8.15, 8.63], [-4.61, 4.39, 8.77], [-3.21, 3.12, 9.03], [-3.16, 5.57, 9.92], [-1.66, 1.05, 9.61], [-2.5, 7.32, 9.91], [-0.09, 1.4, 11.06], [-4.12, 7.74, 11.22], [-0.65, 3.18, 11.27], [-1.15, 5.8, 11.78], [-2.28, 4.29, 12.08], [-1.23, 0.51, 12.28], [-3.62, 1.86, 12.7], [-4.67, 7.05, 12.9], [-3.54, 5.57, 13.19], [-3.04, 8.14, 13.71], [-1.73, 3.69, 13.78], [-2.5, 0.96, 13.91], [-0.11, 3.95, 15.11], [-4.12, 1.22, 15.25], [-0.66, 5.74, 15.31], [-1.16, 8.32, 15.83], [-2.28, 6.83, 16.12], [-1.23, 3.05, 16.32], [-3.62, 4.4, 16.74], [-4.67, 0.62, 16.95], [-3.54, 8.11, 17.23], [-3.04, 1.71, 17.76], [-1.73, 6.23, 17.82], [-2.5, 3.5, 17.96], [-0.11, 6.49, 19.15], [-4.12, 3.76, 19.29], [-0.66, 8.29, 19.35], [-1.16, 1.88, 19.88], [-2.28, 0.4, 20.17], [-1.23, 5.59, 20.37], [-3.62, 6.94, 20.79], [-4.69, 3.21, 21.02], [-3.58, 1.69, 21.42], [-3.07, 4.27, 21.79], [-1.75, 8.82, 21.88], [-2.49, 6.06, 22.05], [-0.12, 8.9, 23.2], [-3.95, 6.25, 23.6], [-0.73, 1.64, 23.75], [-1.06, 4.76, 23.73], [-2.39, 2.74, 24.31], [-1.2, 7.7, 24.16], [-3.42, 1.05, 24.63], [-4.68, 5.58, 25.21], [-4.0, 3.81, 25.31], [-3.28, 6.23, 26.4], [-1.62, 2.96, 26.06], [-1.46, 8.93, 26.81], [-4.82, 7.47, 7.15], [-8.83, 5.41, 7.29], [-5.68, 0.23, 7.04], [-5.52, 2.97, 7.55], [-6.88, 1.7, 7.87], [-6.18, 6.71, 8.22], [-8.52, 8.15, 8.63], [-9.38, 4.39, 8.77], [-7.99, 3.12, 9.03], [-7.93, 5.57, 9.92], [-6.44, 1.05, 9.61], [-7.28, 7.32, 9.91], [-4.87, 1.4, 11.06], [-8.89, 7.74, 11.22], [-5.42, 3.18, 11.27], [-5.92, 5.8, 11.78], [-7.05, 4.29, 12.08], [-6.01, 0.51, 12.28], [-8.4, 1.86, 12.7], [-9.44, 7.05, 12.9], [-8.32, 5.57, 13.19], [-7.82, 8.14, 13.71], [-6.51, 3.69, 13.78], [-7.27, 0.96, 13.91], [-4.88, 3.95, 15.11], [-8.9, 1.22, 15.25], [-5.43, 5.74, 15.31], [-5.93, 8.32, 15.83], [-7.05, 6.83, 16.12], [-6.01, 3.05, 16.32], [-8.4, 4.4, 16.74], [-9.44, 0.62, 16.95], [-8.32, 8.11, 17.23], [-7.82, 1.71, 17.76], [-6.51, 6.23, 17.82], [-7.27, 3.5, 17.96], [-4.88, 6.49, 19.15], [-8.9, 3.76, 19.29], [-5.43, 8.29, 19.35], [-5.93, 1.88, 19.88], [-7.05, 0.4, 20.17], [-6.01, 5.59, 20.37], [-8.4, 6.94, 20.79], [-9.5, 3.19, 20.98], [-8.31, 1.74, 21.31], [-7.96, 4.35, 21.84], [-6.43, 8.79, 21.86], [-7.18, 6.11, 22.03], [-4.7, 0.3, 23.2], [-8.43, 6.54, 23.65], [-5.63, 1.98, 23.21], [-6.13, 4.49, 23.7], [-7.28, 3.05, 23.91], [-5.69, 8.37, 24.66], [-8.37, 0.22, 24.89], [-0.13, 5.87, 24.9], [-8.4, 4.29, 25.39], [-7.15, 7.13, 26.72], [-6.69, 2.43, 25.68], [-6.95, 8.93, 26.06], [-7.23, 0.18, 50.56], [-2.44, 7.12, 49.11], [-0.1, 0.18, 49.28], [-7.22, 6.71, 49.11], [-0.02, 4.67, 49.28], [-4.83, 6.91, 47.49], [-0.06, 6.91, 47.49], [-4.84, 0.18, 45.72], [-7.22, 6.9, 45.8], [-0.05, 0.18, 45.72], [-2.44, 6.92, 45.8], [-7.22, 0.18, 44.07], [-7.22, 4.67, 44.07], [-2.44, 6.91, 42.33], [-0.06, 0.18, 42.41], [-7.22, 6.91, 42.33], [-0.06, 4.67, 42.41], [-4.83, 6.91, 40.71], [-0.06, 6.91, 40.71], [-0.05, 4.67, 38.98], [-7.22, 6.91, 39.06], [-0.05, 0.18, 38.98], [-2.44, 6.91, 39.06], [-7.22, 0.18, 37.36], [-7.22, 4.67, 37.36], [-2.44, 6.91, 35.62], [-0.06, 0.18, 35.7], [-7.22, 6.91, 35.62], [-0.06, 4.67, 35.7], [-4.83, 6.91, 34.0], [-0.06, 6.91, 34.0], [-0.12, 4.67, 32.28], [-7.21, 6.91, 32.29], [-0.06, 0.18, 32.2], [-2.44, 6.93, 32.17], [-7.09, 0.27, 30.59], [-7.26, 4.54, 30.6], [-2.91, 6.81, 28.36], [-9.26, 0.82, 29.04], [-6.88, 6.91, 28.87], [-0.11, 4.76, 29.2], [-0.02, 7.03, 27.88], [-2.45, 4.67, 50.56], [-7.22, 2.63, 49.11], [-4.87, 4.67, 49.28], [-2.44, 2.22, 49.11], [-4.8, 0.18, 49.28], [-0.06, 2.42, 47.49], [-4.83, 2.42, 47.49], [-0.06, 4.67, 45.72], [-2.44, 2.41, 45.8], [-4.83, 4.67, 45.72], [-7.22, 2.43, 45.8], [-2.44, 4.67, 44.07], [-2.44, 0.18, 44.07], [-7.22, 2.43, 42.33], [-4.83, 4.67, 42.41], [-2.44, 2.43, 42.33], [-4.83, 0.18, 42.41], [-0.06, 2.42, 40.71], [-4.83, 2.42, 40.71], [-4.83, 0.18, 38.98], [-2.44, 2.43, 39.06], [-4.83, 4.67, 38.98], [-7.22, 2.43, 39.06], [-2.44, 4.67, 37.36], [-2.44, 0.18, 37.36], [-7.22, 2.43, 35.62], [-4.83, 4.67, 35.7], [-2.44, 2.43, 35.62], [-4.83, 0.18, 35.7], [-0.06, 2.42, 34.0], [-4.83, 2.42, 34.0], [-4.73, 0.19, 32.21], [-2.43, 2.45, 32.28], [-4.85, 4.67, 32.24], [-7.23, 2.41, 32.35], [-2.54, 4.62, 30.49], [-2.4, 0.33, 30.42], [-7.74, 3.48, 27.24], [-4.99, 4.43, 28.99], [-2.11, 2.61, 28.09], [-4.81, 0.39, 28.94], [-4.8, 2.39, 27.19]], "relaxed_positions_A": [[-0.04, 7.47, 7.15], [-4.05, 5.41, 7.29], [-0.91, 0.23, 7.04], [-0.75, 2.97, 7.55], [-2.1, 1.7, 7.87], [-1.4, 6.71, 8.22], [-3.74, 8.15, 8.63], [-4.61, 4.39, 8.77], [-3.21, 3.12, 9.03], [-3.16, 5.57, 9.92], [-1.66, 1.05, 9.61], [-2.5, 7.32, 9.91], [-0.09, 1.4, 11.06], [-4.12, 7.74, 11.22], [-0.65, 3.18, 11.27], [-1.15, 5.8, 11.78], [-2.28, 4.29, 12.08], [-1.23, 0.51, 12.28], [-3.62, 1.86, 12.7], [-4.67, 7.05, 12.9], [-3.54, 5.57, 13.19], [-3.04, 8.14, 13.71], [-1.73, 3.69, 13.78], [-2.5, 0.96, 13.91], [-0.11, 3.95, 15.11], [-4.12, 1.22, 15.25], [-0.66, 5.74, 15.31], [-1.16, 8.32, 15.83], [-2.28, 6.83, 16.12], [-1.23, 3.05, 16.32], [-3.62, 4.4, 16.74], [-4.67, 0.62, 16.95], [-3.54, 8.11, 17.23], [-3.04, 1.71, 17.76], [-1.73, 6.23, 17.82], [-2.5, 3.5, 17.96], [-0.11, 6.49, 19.15], [-4.12, 3.76, 19.29], [-0.66, 8.29, 19.35], [-1.16, 1.88, 19.88], [-2.28, 0.4, 20.17], [-1.23, 5.59, 20.37], [-3.62, 6.94, 20.79], [-4.7, 3.21, 21.0], [-3.6, 1.68, 21.37], [-3.08, 4.26, 21.78], [-1.77, 8.82, 21.89], [-2.5, 6.04, 22.04], [-0.12, 8.89, 23.21], [-3.99, 6.27, 23.52], [-0.74, 1.62, 23.75], [-1.22, 4.82, 23.89], [-2.41, 2.72, 24.3], [-1.17, 7.75, 24.28], [-3.49, 1.1, 24.62], [-4.6, 5.57, 25.16], [-4.01, 3.77, 25.22], [-3.1, 6.17, 26.24], [-1.72, 2.85, 26.04], [-1.16, 8.95, 27.21], [-4.82, 7.47, 7.15], [-8.83, 5.41, 7.29], [-5.68, 0.23, 7.04], [-5.52, 2.97, 7.55], [-6.88, 1.7, 7.87], [-6.18, 6.71, 8.22], [-8.52, 8.15, 8.63], [-9.38, 4.39, 8.77], [-7.99, 3.12, 9.03], [-7.93, 5.57, 9.92], [-6.44, 1.05, 9.61], [-7.28, 7.32, 9.91], [-4.87, 1.4, 11.06], [-8.89, 7.74, 11.22], [-5.42, 3.18, 11.27], [-5.92, 5.8, 11.78], [-7.05, 4.29, 12.08], [-6.01, 0.51, 12.28], [-8.4, 1.86, 12.7], [-9.44, 7.05, 12.9], [-8.32, 5.57, 13.19], [-7.82, 8.14, 13.71], [-6.51, 3.69, 13.78], [-7.27, 0.96, 13.91], [-4.88, 3.95, 15.11], [-8.9, 1.22, 15.25], [-5.43, 5.74, 15.31], [-5.93, 8.32, 15.83], [-7.05, 6.83, 16.12], [-6.01, 3.05, 16.32], [-8.4, 4.4, 16.74], [-9.44, 0.62, 16.95], [-8.32, 8.11, 17.23], [-7.82, 1.71, 17.76], [-6.51, 6.23, 17.82], [-7.27, 3.5, 17.96], [-4.88, 6.49, 19.15], [-8.9, 3.76, 19.29], [-5.43, 8.29, 19.35], [-5.93, 1.88, 19.88], [-7.05, 0.4, 20.17], [-6.01, 5.59, 20.37], [-8.4, 6.94, 20.79], [-9.48, 3.18, 20.98], [-8.32, 1.73, 21.31], [-7.93, 4.35, 21.84], [-6.46, 8.78, 21.86], [-7.2, 6.11, 22.02], [-4.71, 0.32, 23.2], [-8.52, 6.52, 23.58], [-5.62, 1.97, 23.23], [-6.12, 4.53, 23.73], [-7.24, 3.06, 23.93], [-5.7, 8.38, 24.64], [-8.37, 0.22, 24.86], [-0.16, 5.92, 24.94], [-8.4, 4.34, 25.31], [-7.29, 7.09, 26.61], [-6.69, 2.42, 25.7], [-6.96, 8.89, 26.01], [-7.17, 0.11, 50.36], [-2.39, 7.04, 48.91], [-0.04, 0.1, 49.08], [-7.17, 6.64, 48.92], [0.04, 4.59, 49.08], [-4.78, 6.84, 47.29], [-0.0, 6.84, 47.29], [-4.78, 0.1, 45.52], [-7.17, 6.83, 45.6], [0.0, 0.1, 45.52], [-2.39, 6.85, 45.6], [-7.17, 0.11, 43.87], [-7.17, 4.59, 43.87], [-2.39, 6.84, 42.14], [-0.0, 0.11, 42.22], [-7.16, 6.84, 42.14], [-0.0, 4.6, 42.22], [-4.78, 6.84, 40.52], [-0.0, 6.84, 40.52], [-0.0, 4.59, 38.78], [-7.17, 6.84, 38.86], [-0.0, 0.11, 38.78], [-2.39, 6.84, 38.86], [-7.17, 0.11, 37.16], [-7.17, 4.59, 37.16], [-2.39, 6.84, 35.42], [-0.0, 0.11, 35.5], [-7.16, 6.84, 35.42], [-0.0, 4.6, 35.5], [-4.78, 6.84, 33.8], [-0.0, 6.84, 33.8], [-0.05, 4.58, 32.05], [-7.16, 6.79, 32.17], [-0.02, 0.12, 32.08], [-2.39, 6.86, 32.06], [-7.07, 0.05, 30.54], [-7.22, 4.49, 30.42], [-2.79, 6.72, 28.18], [-8.77, 1.59, 29.12], [-6.96, 6.84, 28.68], [-0.1, 5.09, 28.95], [-0.02, 7.82, 29.44], [-2.4, 4.6, 50.36], [-7.16, 2.55, 48.91], [-4.82, 4.59, 49.08], [-2.39, 2.15, 48.92], [-4.74, 0.11, 49.08], [-0.0, 2.35, 47.29], [-4.78, 2.35, 47.29], [-0.01, 4.59, 45.52], [-2.39, 2.34, 45.6], [-4.77, 4.59, 45.52], [-7.17, 2.36, 45.6], [-2.39, 4.59, 43.87], [-2.39, 0.11, 43.87], [-7.16, 2.35, 42.14], [-4.78, 4.6, 42.22], [-2.39, 2.35, 42.14], [-4.78, 0.11, 42.22], [-0.0, 2.35, 40.52], [-4.78, 2.35, 40.52], [-4.78, 0.11, 38.78], [-2.39, 2.35, 38.86], [-4.78, 4.59, 38.78], [-7.17, 2.35, 38.86], [-2.39, 4.59, 37.16], [-2.39, 0.11, 37.16], [-7.16, 2.35, 35.42], [-4.78, 4.6, 35.5], [-2.39, 2.35, 35.42], [-4.78, 0.11, 35.5], [-0.0, 2.35, 33.8], [-4.78, 2.35, 33.8], [-4.71, 0.11, 32.08], [-2.38, 2.38, 32.09], [-4.82, 4.58, 32.06], [-7.18, 2.33, 32.18], [-2.49, 4.6, 30.37], [-2.49, 0.19, 30.34], [-7.59, 3.69, 27.13], [-4.91, 4.44, 28.9], [-2.1, 2.63, 28.04], [-4.8, 0.25, 28.84], [-4.77, 2.33, 27.17]], "largest_force_eV_per_A": 0.079}, "notes_on_the_results": {"warnings": ["ErAuSn's bare levels, and so the dipole, are those of its partly filled plane, and may be far from a real surface's. So may the line-up, where the crystals hardly bond.", "r²SCAN all but closes ErAuSn's gap, so its edges are less sure.", "The joined cell has next to no gap in r²SCAN, so the offsets depend on how the states there are filled.", "The joined cell has rearranged, moving an atom of Te in TeO₂ by 1.8 Å and an atom of Au in ErAuSn by 2.5 Å, and another search could end elsewhere.", "The crystals have begun to react or mix, and the values include that. These atoms have lost at least half of their shortest bonds to their own crystal, and are bonded to the other: 2 O of TeO₂ (from Te to Er) and 1 Te of TeO₂ (from O to Au)."]}, "run_times": ["structure search with the learned potential PET-MAD and D3 (204 atoms): 624 s on 16 vCPUs (AMD EPYC).", "r²SCAN+rVV10 potentials and edges of a bulk crystal in our DFT code, 2 runs (3 to 12 atoms): 5 to 11 s each on 16 vCPUs (AMD EPYC).", "HSE06 band edges of a bulk crystal in our DFT code (12 atoms): 10 s on 16 vCPUs (AMD EPYC).", "HSE06 band edges of a bulk crystal in our DFT code (3 atoms): 78 s on 16 vCPUs (Intel Xeon).", "r²SCAN+rVV10 relaxation of a slab in our DFT code, 3 runs (84 to 204 atoms): 140 to 2,110 s each on 16 vCPUs (Intel Xeon).", "r²SCAN+rVV10 single point of a slab in our DFT code, 3 runs (84 to 204 atoms): 143 to 614 s each on 16 vCPUs (Intel Xeon)."]}